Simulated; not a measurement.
{"material": "amorphous Si₃₉Y₃₄Al₂₇ oxynitride with 39% N", "family": "silicate, aluminate and oxynitride glasses", "design": {"Al": 27, "Mg": 0, "Sr": 0, "La": 0, "Y": 34, "Sc": 0, "Ta": 0, "Ti": 0, "nitrogen": 39}, "nominal_atomic_percent": {"Si": 16.13, "Y": 14.06, "Al": 11.16, "O": 35.78, "N": 22.87}, "method": "One small cell of this glass, which a learned potential quenched from the melt. r²SCAN in the DFT code relaxed the atoms without spin, in a cell whose volume the potential had set, and HSE06 was run on the result. A gap lies between a cell's highest filled and lowest empty levels at Γ, so tail and defect states count. The formation energy is from the elements' crystals and O₂ and N₂ molecules, with no correction. The quench is many orders of magnitude faster than any real melt's, and the glass has no hydrogen or pores, so a deposited film may be denser or lighter. This composition may crystallise, unmix or lose nitrogen when it is really melted.", "check_against_measurements": "None of these values has been checked against measurements.", "atoms_in_the_cell": {"Al": 9, "N": 19, "O": 29, "Si": 13, "Y": 12}, "shows_crystalline_order": false, "formation_energy_ev_per_atom": -2.507, "r2scan_gap_ev": 3.576, "hse06_gap_ev": 4.406, "relaxation": {"converged": true, "steps": 7, "energy_change_ev": -0.136, "largest_force_left_ev_per_angstrom": 0.035}, "structure_from_the_learned_potential": {"cubic_cell_side_angstrom": 10.128, "positions_angstrom": {"Al": [[7.245, 0.718, 3.214], [0.002, 0.675, 8.904], [4.194, 4.639, 9.932], [2.922, 2.922, 1.107], [1.497, 1.211, 2.378], [7.18, 2.283, 5.876], [7.877, 5.03, 4.109], [7.727, 9.122, 0.498], [6.656, 6.54, 8.897]], "N": [[7.904, 0.949, 4.921], [1.523, 7.228, 3.807], [3.482, 1.496, 2.138], [2.962, 9.804, 4.226], [1.246, 9.499, 2.13], [2.223, 5.861, 6.44], [1.949, 4.486, 4.005], [1.132, 2.656, 1.224], [5.794, 5.457, 10.045], [3.783, 2.806, 9.579], [7.908, 8.812, 6.646], [2.106, 8.438, 9.622], [7.941, 6.859, 4.434], [1.787, 0.963, 8.681], [7.538, 6.206, 7.27], [9.226, 2.133, 9.536], [9.636, 9.39, 9.938], [3.351, 4.677, 1.481], [1.255, 3.731, 8.651]], "O": [[3.676, 8.015, 2.296], [8.06, 9.508, 2.31], [0.957, 1.933, 3.934], [0.19, 3.397, 5.892], [9.473, 4.561, 0.517], [4.299, 9.922, 9.249], [6.811, 2.053, 2.165], [7.792, 2.449, 7.497], [5.576, 1.619, 6.552], [3.941, 6.238, 4.449], [9.751, 0.425, 7.161], [2.987, 2.393, 6.914], [7.134, 0.316, 9.247], [0.256, 6.013, 8.183], [5.536, 0.081, 3.523], [5.741, 7.826, 5.649], [10.074, 9.443, 4.989], [3.145, 9.433, 7.079], [4.814, 4.14, 6.012], [0.286, 7.254, 1.289], [6.52, 2.726, 9.742], [7.57, 3.911, 5.405], [4.106, 2.154, 4.559], [9.492, 4.348, 3.472], [5.307, 7.583, 8.299], [6.477, 4.987, 2.991], [5.94, 8.881, 1.059], [3.179, 5.659, 8.796], [7.795, 7.558, 9.751]], "Si": [[4.38, 2.618, 6.116], [2.261, 6.007, 4.758], [2.389, 8.594, 3.161], [0.197, 3.277, 10.091], [0.839, 8.678, 0.632], [7.352, 7.336, 5.967], [8.816, 10.013, 5.871], [7.659, 1.879, 9.008], [4.038, 0.785, 3.58], [2.499, 2.499, 8.531], [1.738, 5.353, 7.972], [2.761, 9.681, 8.668], [0.588, 3.515, 4.348]], "Y": [[4.35, 4.31, 3.482], [8.97, 4.356, 7.231], [1.64, 0.591, 5.873], [7.28, 4.1, 1.126], [9.302, 7.857, 8.245], [4.243, 7.695, 0.158], [9.57, 8.125, 3.335], [5.646, 7.891, 3.345], [5.591, 9.534, 7.314], [5.3, 1.091, 0.622], [4.455, 6.199, 6.699], [1.107, 5.315, 1.981]]}}, "structure_relaxed_by_dft": {"cubic_cell_side_angstrom": 10.128, "positions_angstrom": {"Al": [[7.249, 0.724, 3.219], [10.12, 0.691, 8.916], [4.233, 4.638, 9.905], [2.928, 2.944, 1.085], [1.492, 1.245, 2.368], [7.179, 2.276, 5.878], [7.872, 5.016, 4.125], [7.735, 9.129, 0.506], [6.689, 6.544, 8.9]], "N": [[7.91, 0.94, 4.926], [1.536, 7.228, 3.788], [3.48, 1.512, 2.132], [2.967, 9.803, 4.234], [1.25, 9.52, 2.135], [2.255, 5.863, 6.42], [1.947, 4.501, 3.982], [1.137, 2.693, 1.212], [5.829, 5.473, 10.063], [3.782, 2.811, 9.564], [7.896, 8.802, 6.671], [2.073, 8.436, 9.63], [7.947, 6.849, 4.453], [1.78, 0.961, 8.687], [7.567, 6.193, 7.289], [9.214, 2.151, 9.534], [9.615, 9.424, 9.969], [3.377, 4.697, 1.451], [1.279, 3.739, 8.641]], "O": [[3.672, 8.039, 2.29], [8.063, 9.51, 2.331], [0.952, 1.946, 3.943], [0.175, 3.472, 5.877], [9.47, 4.584, 0.454], [4.269, 9.901, 9.248], [6.786, 2.052, 2.171], [7.774, 2.412, 7.497], [5.566, 1.599, 6.535], [3.961, 6.244, 4.436], [9.759, 0.405, 7.171], [2.983, 2.367, 6.89], [7.113, 0.327, 9.244], [0.281, 6.012, 8.15], [5.53, 0.071, 3.515], [5.744, 7.797, 5.678], [10.063, 9.405, 5.019], [3.104, 9.392, 7.092], [4.82, 4.119, 6.01], [0.255, 7.269, 1.291], [6.524, 2.736, 9.764], [7.565, 3.903, 5.421], [4.113, 2.161, 4.545], [9.469, 4.335, 3.443], [5.328, 7.578, 8.316], [6.481, 4.971, 2.997], [5.948, 8.907, 1.039], [3.204, 5.66, 8.769], [7.812, 7.571, 9.761]], "Si": [[4.379, 2.607, 6.109], [2.27, 6.014, 4.74], [2.372, 8.607, 3.156], [0.2, 3.293, 10.065], [0.813, 8.695, 0.651], [7.37, 7.315, 5.994], [8.799, 9.999, 5.893], [7.647, 1.882, 9.017], [4.036, 0.788, 3.572], [2.499, 2.489, 8.515], [1.753, 5.35, 7.952], [2.731, 9.671, 8.676], [0.58, 3.536, 4.331]], "Y": [[4.335, 4.284, 3.46], [8.98, 4.341, 7.277], [1.622, 0.557, 5.866], [7.324, 4.104, 1.145], [9.342, 7.857, 8.266], [4.262, 7.705, 0.161], [9.549, 8.118, 3.332], [5.577, 7.869, 3.408], [5.569, 9.5, 7.332], [5.302, 1.082, 0.61], [4.452, 6.171, 6.721], [1.148, 5.34, 1.953]]}}, "run_times": ["a learned potential's quench at 7 K/ps in LAMMPS, 4 melts to a run, 4 runs (399 atoms): 3,060 to 6,453 s each on 4 vCPUs (AMD EPYC).", "a learned potential's quench of 6 small cells in LAMMPS (80 atoms): 383 s on 4 vCPUs (AMD EPYC).", "r²SCAN relaxation, 6 runs (80 to 82 atoms): 34 to 59 s each on 16 vCPUs (Intel Xeon).", "r²SCAN single point, 6 runs (80 to 82 atoms): 6 to 14 s each on 16 vCPUs (AMD EPYC, Intel Xeon).", "HSE06 single point, 6 runs (80 to 82 atoms): 20 to 33 s each on 16 vCPUs (Intel Xeon)."]}